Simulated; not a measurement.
{"material": "Im-3m V(100) on P6₃mc AlN(10-10)", "family": "metals on semiconductors and insulators", "design": {"substrate": "AlN", "film": "V", "fit": 1}, "method": "One abrupt interface between two stoichiometric slabs in vacuum, at 0 K, with the film strained to the substrate. Indices are on the axes of each space group's standard setting. Each crystal was relaxed beforehand in r²SCAN+rVV10 in VASP. The learned potential PET-MAD ranked its faces and endings, and with D3 chose the arrangement, and but for magnetic metals and some other magnets set the film's thinning and inner displacements and each slab's far face, which DFT holds as they are. r²SCAN+rVV10 in our DFT code (PAW, 480 eV, dipole correction) relaxed up to 6 Å on each side of the interface, and the same atoms of each slab alone, for up to three pairs of endings. The values are those of the pair with the highest work of separation less the cost of its two cuts, which is the potential's less what the bare slabs gain in DFT. Band edges are those of the unstrained bulk crystals in HSE06, plus any spin–orbit shift from r²SCAN in VASP, lined up by the atoms' potentials in each slab's middle, and followed to the interface along any field there.", "check_against_measurements": {"summary": "The barriers were compared with published measurements on 249 pairs, whatever face was measured and with a pair's two barriers related by its measured gap, and were 0.45 eV off for electrons and 0.53 for holes (root mean square), with the largest misses on wide gaps. Their differences between two substrates under one metal beat predicting none, though for electrons only narrowly without the gaps of over 5 eV, but those between two metals on one substrate didn't: they were 0.44 eV off against 0.38, though 70% of those measured at 0.2 eV or more had the right sign. The works were compared with those of 62 pairs, mostly from liquid drops on ceramics or glass and then raised by 28% (the median by which the solid metals' calculated surface energies exceed their liquids' measured surface tensions), and were 0.76 J/m² too high on average, most of all on nitrides, SiC and diamond, and their differences were worse than predicting none (1.04 against 0.54 J/m²). The dipole is unchecked. Where two metals' barriers were calculated to differ by 0.65 eV or more, the measured difference was typically a third of that, so a ranking of metals is the calculation's, and may not hold in real contacts. The 25 electron barriers that were calculated at 0.6 eV or less, with 1.5 eV or more for holes, were 0.5 eV too low on average. About a fifth of the library was added after this comparison: most of its magnets, ordered alloys and semimetals, every crystal of over 24 atoms, and those with Pr, Nd or a noble gas. Eleven electron barriers with those metals, seven of them Cr's, were then 0.77 eV off, or 0.43 without Cr on BN, which was 2.2 eV too low. Three more were stopped unfinished.", "properties": {"electron barrier": {"bar": "missed, with an error in a change of substrate of 0.63 eV, against a bar of 0.40 and 1.31 for predicting no change", "least_change_taken_as_resolved": "0.65 eV"}, "hole barrier": {"bar": "missed, with an error in a change of substrate of 0.80 eV, against a bar of 0.40 and 1.71 for predicting no change", "least_change_taken_as_resolved": "0.8 eV"}}, "failed": {"a barrier's change between two metals on one substrate": "an error of 0.44 eV, against a bar of 0.40 and 0.38 for predicting no change", "work of separation": "an error in a change of 1.04 J/m², against a bar of 0.45 and 0.54 for predicting no change"}}, "known_limit": "Against measurements of liquid metals on crystals with a gap, this method's works of separation did worse than predicting no change. They are those of ideal, clean faces, and can be many times the measured ones, above all on diamond, SiC and nitrides.", "warnings": ["V is taken to have no magnetic order, and so has no spin here, whether or not r²SCAN would give it a moment.", "Nothing tests how far the two crystals would react in time, or whether this interface could be grown. Other faces, endings or oxygen contents can give very different values."], "substrate": {"formula": "AlN", "space_group": "P6_3mc", "lattice_lengths_A": [3.102, 3.102, 4.972], "face": "(10-10)", "cells_in_the_ending": 1, "outer_planes_before_relaxing": "AlN, AlN at 0.9 Å, AlN at 2.7 Å", "on_the_relaxed_bare_face": "each element's outermost atom lies at a depth of 0.0 Å for N and 0.2 Å for Al", "hse06_gap_eV": 5.64, "r2scan_rvv10_gap_without_spin_orbit_coupling_eV": 4.88, "spin_orbit_coupling_included": false, "bare_ionisation_energy_eV": 6.85, "bare_electron_affinity_eV": 1.21}, "film": {"formula": "V", "space_group": "Im-3m", "lattice_lengths_A": [2.979, 2.979, 2.979], "face": "(100)", "cells_in_the_ending": 1, "outer_planes_before_relaxing": "V, V at 1.5 Å, V at 3.0 Å", "note": "The lattice lengths are the unstrained crystal's, and the bare levels the strained film's.", "bare_work_function_eV": 3.77}, "fit": "5 cells of V(100) on 3 of AlN(10-10), with [001] along [1-210], in 46.3 Å² and 124 atoms; the film is strained by +4.1% and +0.1% in the plane and −2.0% along its normal", "values": {"electron_barrier_eV": 1.73, "hole_barrier_eV": 3.91, "work_of_separation_J_per_m2": 2.79, "shortest_distance_across_A": 2.04, "interface_dipole_eV": 0.82}, "standard_errors": {}, "definitions": {"electron_barrier_eV": "The substrate's conduction edge less the Fermi level.", "hole_barrier_eV": "The Fermi level less the substrate's valence edge.", "work_of_separation_J_per_m2": "The energy to part the interface into two relaxed slabs, with the film still strained.", "shortest_distance_across_A": "The shortest distance between an atom of the substrate and one of the film.", "interface_dipole_eV": "How far joining raises the film's levels against the substrate's, from where a common vacuum level puts them."}, "search": ["the learned potential PET-MAD, with D3's dispersion, relaxed 32 placings, and has a work of separation of 3.24 J/m² for this one", "AlN ends, before relaxing and in one cell of its face, in AlN, AlN at 0.9 Å, AlN at 2.7 Å"], "other_endings": [], "bonding": "shortest distance across 2.04 Å (V–N, the film's atom first); contacts within 1.17 times their covalent radii and 0.7 Å of both atoms' shortest: V–N 19.5 per nm² at 2.04–2.51 Å, V–Al 36.7 per nm² at 2.54–3.06 Å", "structure": {"cell_A": [[3.102, 0.0, 0.0], [0.0, 14.915, 0.0], [0.0, 0.0, 43.2]], "symbols": "Al N Al N Al N Al N Al N Al N Al N Al N Al N Al N Al N Al N Al N Al N Al N Al N Al N Al N Al N Al N Al N Al N Al N Al N Al N Al N Al N Al N Al N Al N Al N Al N Al N Al N Al N Al N Al N Al N Al N Al N Al N Al N V V V V V V V V V V V V V V V V V V V V V V V V V V V V V V V V V V V V V V V V", "substrate_atoms": 84, "positions_from_the_learned_potential_A": [[3.1, 4.84, 7.51], [3.1, 3.09, 7.31], [1.55, 2.5, 8.08], [1.55, 0.6, 8.14], [1.55, 4.95, 9.99], [1.55, 3.06, 9.95], [3.1, 2.49, 10.84], [3.1, 0.59, 10.84], [3.1, 4.96, 12.63], [3.1, 3.07, 12.63], [1.55, 2.48, 13.53], [1.55, 0.58, 13.53], [1.55, 4.96, 15.32], [1.55, 3.07, 15.32], [0.0, 2.48, 16.22], [0.0, 0.58, 16.22], [3.1, 4.96, 18.01], [3.1, 3.07, 18.01], [1.55, 2.48, 18.9], [1.55, 0.58, 18.9], [1.55, 4.93, 20.61], [1.55, 3.05, 20.72], [3.1, 2.45, 21.59], [0.01, 0.57, 21.65], [3.09, 4.95, 23.14], [3.09, 3.03, 23.39], [1.54, 3.35, 24.45], [1.58, 0.38, 24.7], [3.1, 9.81, 7.51], [3.1, 8.06, 7.31], [1.55, 7.48, 8.08], [1.55, 5.58, 8.14], [1.55, 9.92, 9.99], [1.55, 8.04, 9.95], [3.1, 7.46, 10.84], [3.1, 5.56, 10.84], [3.1, 9.94, 12.63], [3.1, 8.04, 12.63], [1.55, 7.45, 13.53], [1.55, 5.55, 13.53], [1.55, 9.94, 15.32], [1.55, 8.04, 15.32], [0.0, 7.45, 16.22], [0.0, 5.55, 16.22], [3.1, 9.94, 18.01], [3.1, 8.04, 18.01], [1.55, 7.45, 18.9], [1.55, 5.55, 18.9], [1.55, 9.94, 20.67], [1.54, 8.05, 20.72], [3.09, 7.45, 21.57], [3.1, 5.56, 21.46], [3.09, 9.82, 23.33], [3.05, 7.91, 23.46], [1.5, 7.17, 24.36], [1.54, 5.3, 24.12], [3.1, 14.78, 7.51], [3.1, 13.03, 7.31], [1.55, 12.45, 8.08], [1.55, 10.55, 8.14], [1.55, 14.89, 9.99], [1.55, 13.01, 9.95], [3.1, 12.43, 10.84], [3.1, 10.53, 10.84], [3.1, 14.91, 12.63], [3.1, 13.01, 12.63], [1.55, 12.42, 13.53], [1.55, 10.52, 13.53], [1.55, 14.91, 15.32], [1.55, 13.01, 15.32], [0.0, 12.42, 16.22], [0.0, 10.52, 16.22], [3.1, 14.91, 18.01], [3.1, 13.01, 18.01], [1.55, 12.42, 18.9], [1.55, 10.52, 18.9], [1.56, 14.9, 20.69], [1.57, 13.01, 20.73], [0.02, 12.42, 21.61], [3.1, 10.51, 21.6], [0.03, 0.06, 23.43], [0.07, 13.09, 23.42], [1.63, 12.37, 24.24], [1.55, 10.51, 24.2], [1.56, 12.37, 35.89], [0.01, 10.88, 34.6], [1.57, 12.37, 33.12], [0.02, 13.87, 31.63], [1.58, 12.43, 30.18], [0.02, 13.92, 28.64], [1.62, 12.38, 27.16], [0.09, 13.83, 25.75], [1.56, 9.39, 35.89], [0.01, 7.9, 34.6], [1.57, 9.39, 33.12], [0.02, 10.88, 31.63], [1.57, 9.42, 30.31], [0.07, 11.01, 28.79], [1.61, 9.45, 27.6], [0.4, 10.65, 25.88], [1.56, 6.4, 35.89], [0.01, 4.91, 34.6], [1.57, 6.41, 33.12], [0.02, 7.9, 31.63], [1.56, 6.35, 30.24], [0.01, 7.83, 28.88], [1.55, 6.53, 27.27], [3.02, 8.27, 26.13], [1.56, 3.42, 35.89], [0.01, 1.93, 34.6], [1.57, 3.42, 33.12], [0.02, 4.92, 31.63], [1.57, 3.39, 30.16], [0.01, 4.88, 28.69], [1.56, 3.43, 27.14], [3.07, 5.14, 25.93], [1.56, 0.44, 35.89], [0.01, 13.86, 34.6], [1.57, 0.44, 33.12], [0.02, 1.93, 31.63], [1.57, 0.47, 30.15], [0.02, 1.93, 28.59], [1.58, 0.43, 27.08], [0.01, 1.74, 25.66]], "relaxed_positions_A": [[3.1, 4.84, 7.51], [3.1, 3.09, 7.31], [1.55, 2.5, 8.08], [1.55, 0.6, 8.14], [1.55, 4.95, 9.99], [1.55, 3.06, 9.95], [3.1, 2.49, 10.84], [3.1, 0.59, 10.84], [3.1, 4.96, 12.63], [3.1, 3.07, 12.63], [1.55, 2.48, 13.53], [1.55, 0.58, 13.53], [1.55, 4.96, 15.32], [1.55, 3.07, 15.32], [0.0, 2.48, 16.22], [0.0, 0.58, 16.22], [3.1, 4.96, 18.01], [3.1, 3.07, 18.01], [1.55, 2.48, 18.9], [1.55, 0.58, 18.9], [1.55, 4.94, 20.63], [1.55, 3.05, 20.7], [3.1, 2.47, 21.62], [0.01, 0.59, 21.64], [3.09, 4.99, 23.16], [3.1, 3.08, 23.37], [1.55, 3.37, 24.47], [1.58, 0.4, 24.69], [3.1, 9.81, 7.51], [3.1, 8.06, 7.31], [1.55, 7.48, 8.08], [1.55, 5.58, 8.14], [1.55, 9.92, 9.99], [1.55, 8.04, 9.95], [3.1, 7.46, 10.84], [3.1, 5.56, 10.84], [3.1, 9.94, 12.63], [3.1, 8.04, 12.63], [1.55, 7.45, 13.53], [1.55, 5.55, 13.53], [1.55, 9.94, 15.32], [1.55, 8.04, 15.32], [0.0, 7.45, 16.22], [0.0, 5.55, 16.22], [3.1, 9.94, 18.01], [3.1, 8.04, 18.01], [1.55, 7.45, 18.9], [1.55, 5.55, 18.9], [1.54, 9.94, 20.7], [1.54, 8.05, 20.7], [3.09, 7.46, 21.59], [3.1, 5.57, 21.45], [3.04, 9.82, 23.38], [3.07, 7.91, 23.43], [1.52, 7.21, 24.42], [1.54, 5.33, 24.1], [3.1, 14.78, 7.51], [3.1, 13.03, 7.31], [1.55, 12.45, 8.08], [1.55, 10.55, 8.14], [1.55, 14.89, 9.99], [1.55, 13.01, 9.95], [3.1, 12.43, 10.84], [3.1, 10.53, 10.84], [3.1, 14.91, 12.63], [3.1, 13.01, 12.63], [1.55, 12.42, 13.53], [1.55, 10.52, 13.53], [1.55, 14.91, 15.32], [1.55, 13.01, 15.32], [0.0, 12.42, 16.22], [0.0, 10.52, 16.22], [3.1, 14.91, 18.01], [3.1, 13.01, 18.01], [1.55, 12.42, 18.9], [1.55, 10.52, 18.9], [1.56, 14.9, 20.72], [1.57, 13.0, 20.71], [0.02, 12.41, 21.64], [3.08, 10.51, 21.59], [0.02, 0.08, 23.46], [0.07, 13.1, 23.42], [1.64, 12.39, 24.3], [1.49, 10.53, 24.16], [1.57, 12.32, 35.92], [0.02, 10.83, 34.64], [1.57, 12.33, 33.16], [0.02, 13.82, 31.66], [1.6, 12.45, 30.2], [0.05, 13.93, 28.65], [1.68, 12.38, 27.17], [0.1, 13.92, 25.79], [1.57, 9.34, 35.92], [0.02, 7.85, 34.64], [1.57, 9.34, 33.16], [0.02, 10.84, 31.66], [1.59, 9.38, 30.36], [0.12, 11.06, 28.85], [1.69, 9.53, 27.67], [0.53, 10.66, 25.95], [1.57, 6.36, 35.92], [0.02, 4.87, 34.64], [1.57, 6.36, 33.16], [0.02, 7.85, 31.66], [1.57, 6.31, 30.28], [0.04, 7.83, 28.94], [1.56, 6.49, 27.31], [3.06, 8.25, 26.34], [1.57, 3.38, 35.92], [0.02, 1.88, 34.64], [1.57, 3.38, 33.16], [0.02, 4.87, 31.66], [1.57, 3.35, 30.17], [0.02, 4.85, 28.72], [1.56, 3.45, 27.17], [3.08, 5.11, 26.0], [1.57, 0.39, 35.92], [0.02, 13.82, 34.64], [1.57, 0.4, 33.16], [0.02, 1.89, 31.66], [1.57, 0.47, 30.18], [0.02, 1.94, 28.62], [1.6, 0.44, 27.12], [0.02, 1.74, 25.69]], "largest_force_eV_per_A": 0.072}, "run_times": ["structure search with the learned potential PET-MAD and D3 (124 atoms): 371 s on 16 vCPUs (AMD EPYC).", "r²SCAN+rVV10 potentials and edges of a bulk crystal in our DFT code (4 atoms): 4 s on 16 vCPUs (AMD EPYC).", "HSE06 band edges of a bulk crystal in our DFT code (4 atoms): 8 s on 16 vCPUs (Intel Xeon).", "r²SCAN+rVV10 relaxation of a slab in our DFT code, 3 runs (40 to 124 atoms): 34 to 377 s each on 16 vCPUs (AMD EPYC, Intel Xeon).", "r²SCAN+rVV10 single point of a slab in our DFT code, 3 runs (40 to 124 atoms): 16 to 116 s each on 16 vCPUs (AMD EPYC)."]}